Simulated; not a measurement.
{"material": "P31c Si₃N₄(10-10) on Pnnm FeAs₂(010)", "family": "junctions of semiconductors and insulators", "design": {"substrate": "FeAs2", "film": "Si3N4 P31c", "fit": 1}, "method": "One abrupt interface between two stoichiometric slabs in vacuum, at 0 K, with the film strained to the substrate. Indices are on the axes of each space group's standard setting. Each crystal was relaxed beforehand in r²SCAN+rVV10 in VASP. The learned potential PET-MAD ranked its faces and endings, and with D3 chose the arrangement, and but for magnetic metals and some other magnets set the film's thinning and inner displacements and each slab's far face, which DFT holds as they are. r²SCAN+rVV10 in our DFT code (PAW, 480 eV, dipole correction) relaxed up to 6 Å on each side of the interface, and the same atoms of each slab alone, for up to three pairs of endings. The values are those of the pair with the highest work of separation less the cost of its two cuts, which is the potential's less what the bare slabs gain in DFT. Band edges are those of the unstrained bulk crystals in HSE06, plus any spin–orbit shift from r²SCAN in VASP, lined up by the atoms' potentials in each slab's middle, and followed to the interface along any field there.", "check_against_measurements": {"summary": "The valence offsets were compared with published measurements on 103 pairs, whatever face was measured, and the conduction offsets on 40, many of them derived from measured gaps. They were 0.91 and 0.93 eV off (root mean square). Half of the valence offsets were within 0.38 eV, but 19 missed by over 1 eV, and the worst by 3.9 eV. Sorted afterwards, those with a face that is said to be made neutral by a partly filled plane, or with a warning of a field, did no better than predicting no change, and those with a gap of over 6 eV were about 1.2 eV off. The work and the dipole are unchecked. About a fifth of the library was added after this comparison: most of its magnets, ordered alloys and semimetals, every crystal of over 24 atoms, and those with Pr, Nd or a noble gas.", "properties": {"valence offset": {"bar": "missed, with a mean error in a change of 0.92 eV, against a bar of 0.35 and 1.76 for predicting no change", "least_change_taken_as_resolved": "0.95 eV"}, "conduction offset": {"bar": "missed, with a mean error in a change of 0.70 eV, against a bar of 0.35 and 1.42 for predicting no change", "least_change_taken_as_resolved": "0.95 eV"}}}, "warnings": ["Only those faces of Si₃N₄ that have small cells were tried, so it may have one of lower energy.", "Nothing tests whether the two crystals would react, or whether this interface could be grown. Other faces, endings or oxygen contents can give very different values."], "caution": "Some of these results are doubtful; see the notes after them.", "substrate": {"formula": "FeAs2", "space_group": "Pnnm", "lattice_lengths_A": [5.241, 5.952, 2.864], "face": "(010)", "cells_in_the_ending": 1, "outer_planes_before_relaxing": "As, Fe at 0.8 Å, As at 1.6 Å, As at 3.0 Å", "hse06_gap_eV": 1.32, "r2scan_rvv10_gap_without_spin_orbit_coupling_eV": 0.52, "spin_orbit_coupling_included": true, "bare_ionisation_energy_eV": 5.92, "bare_electron_affinity_eV": 4.59}, "film": {"formula": "Si3N4", "space_group": "P31c", "lattice_lengths_A": [7.744, 7.744, 5.614], "face": "(10-10)", "cells_in_the_ending": 1, "outer_planes_before_relaxing": "Si, SiN at 0.7 Å, N₄ at 1.2 Å, Si at 1.7 Å", "note": "The lattice lengths are the unstrained crystal's, and the bare levels the strained film's.", "hse06_gap_eV": 6.14, "r2scan_rvv10_gap_without_spin_orbit_coupling_eV": 5.31, "spin_orbit_coupling_included": false, "bare_ionisation_energy_eV": 6.77, "bare_electron_affinity_eV": 0.63}, "fit": "2 cells of Si₃N₄(10-10) on 6 of FeAs₂(010), with [0001] along [001], in 90.0 Å² and 312 atoms; the film is strained by +2.0% and +1.5% in the plane and −1.0% along its normal", "values": {"valence_offset_eV": -1.42, "conduction_offset_eV": 3.4, "work_of_separation_J_per_m2": 1.28, "shortest_distance_across_A": 1.94, "interface_dipole_eV": -0.57, "alignment": "straddling (type I), with the lower conduction edge in FeAs₂ and the higher valence edge in FeAs₂"}, "standard_errors": {}, "definitions": {"valence_offset_eV": "The film's valence edge less the substrate's.", "conduction_offset_eV": "The film's conduction edge less the substrate's.", "work_of_separation_J_per_m2": "The energy to part the interface into two relaxed slabs, with the film still strained.", "shortest_distance_across_A": "The shortest distance between an atom of the substrate and one of the film.", "interface_dipole_eV": "How far joining raises the film's levels against the substrate's, from where a common vacuum level puts them."}, "search": ["the learned potential PET-MAD, with D3's dispersion, relaxed 32 placings of 2 pairs of endings, and has a work of separation of 1.47 J/m² for this one", "FeAs₂ ends, before relaxing and in one cell of its face, in As, Fe at 0.8 Å, As at 1.6 Å, As at 3.0 Å", "Si₃N₄ ends, before relaxing and in one cell of its face, in Si, SiN at 0.7 Å, N₄ at 1.2 Å, Si at 1.7 Å"], "other_endings": ["in the same DFT with Si₃N₄ ending in N₂, Si₂N at 0.5 Å, Si at 1.1 Å, Si at 1.7 Å, which ranks 0.37 J/m² behind: valence offset −1.12 eV, conduction offset +3.70 eV, dipole +1.94 eV and work of separation 1.44 J/m² (its joined cell's furthest atom, of As, moved 0.62 Å; less sure, for next to no gap in the joined cell, states deep in a bare slab's gap and a rearranged bare slab)"], "bonding": "shortest distance across 1.94 Å (N–As, the film's atom first); contacts within 1.17 times their covalent radii and 0.7 Å of both atoms' shortest: N–As 3.3 per nm² at 1.94–1.96 Å, Si–As 3.3 per nm² at 2.30–2.34 Å", "structure": {"cell_A": [[5.727, 0.0, 0.0], [0.0, 15.723, 0.0], [0.0, 0.0, 57.6]], "symbols": "As Fe As As Fe As As Fe As As Fe As As Fe As As Fe As As Fe As As Fe As As Fe As As Fe As As Fe As As Fe As As Fe As As Fe As As Fe As As Fe As As Fe As As Fe As As Fe As As Fe As As Fe As As Fe As As Fe As As Fe As As Fe As As Fe As As Fe As As Fe As As Fe As As Fe As As Fe As As Fe As As Fe As As Fe As As Fe As As Fe As As Fe As As Fe As As Fe As As Fe As As Fe As As Fe As As Fe As As Fe As As Fe As As Fe As As Fe As As Fe As Si Si N N N N N Si Si Si Si N N N N N N Si Si Si Si N N N N N Si Si Si Si N N N N N Si Si Si Si N N N N N N Si Si Si Si N N N N N Si Si Si Si N N N N N Si Si Si Si N N N N N N Si Si Si Si N N N N N Si Si Si Si N N N N N Si Si Si Si N N N N N N Si Si Si Si N N N N N Si Si Si Si N N N N N Si Si Si Si N N N N N N Si Si Si Si N N N N N Si Si Si Si N N N N N Si Si Si Si N N N N N N Si Si Si Si N N N N N Si Si", "substrate_atoms": 144, "positions_from_the_learned_potential_A": [[0.0, 4.29, 7.22], [1.43, 2.69, 8.18], [0.0, 0.96, 8.86], [1.43, 3.56, 10.25], [0.0, 0.0, 11.04], [1.43, 1.67, 11.86], [0.0, 4.31, 13.18], [1.43, 2.62, 13.99], [0.0, 0.94, 14.81], [1.43, 3.56, 16.15], [0.0, 0.0, 16.97], [1.43, 1.69, 17.79], [0.0, 4.31, 19.13], [1.43, 2.62, 19.95], [0.0, 0.94, 20.76], [1.43, 3.56, 22.1], [0.0, 0.0, 22.92], [1.43, 1.69, 23.74], [0.01, 4.26, 25.04], [1.43, 2.6, 25.88], [5.72, 0.92, 26.7], [1.45, 3.48, 28.06], [5.69, 0.01, 28.8], [1.4, 1.61, 29.74], [0.0, 9.53, 7.22], [1.43, 7.93, 8.18], [0.0, 6.2, 8.86], [1.43, 8.8, 10.25], [0.0, 5.25, 11.04], [1.43, 6.91, 11.86], [0.0, 9.55, 13.18], [1.43, 7.86, 13.99], [0.0, 6.18, 14.81], [1.43, 8.8, 16.15], [0.0, 5.24, 16.97], [1.43, 6.93, 17.79], [0.0, 9.55, 19.13], [1.43, 7.86, 19.95], [0.0, 6.18, 20.76], [1.43, 8.8, 22.1], [0.0, 5.24, 22.92], [1.43, 6.93, 23.74], [5.72, 9.56, 25.08], [1.44, 7.89, 25.9], [0.01, 6.17, 26.6], [1.45, 8.99, 28.08], [0.02, 5.24, 28.65], [1.47, 6.83, 29.48], [0.0, 14.77, 7.22], [1.43, 13.17, 8.18], [0.0, 11.44, 8.86], [1.43, 14.04, 10.25], [0.0, 10.49, 11.04], [1.43, 12.15, 11.86], [0.0, 14.79, 13.18], [1.43, 13.1, 13.99], [0.0, 11.42, 14.81], [1.43, 14.04, 16.15], [0.0, 10.48, 16.97], [1.43, 12.17, 17.79], [0.0, 14.79, 19.13], [1.43, 13.1, 19.95], [0.0, 11.42, 20.76], [1.43, 14.04, 22.1], [0.0, 10.48, 22.92], [1.43, 12.17, 23.74], [0.0, 14.77, 25.05], [1.42, 13.11, 25.87], [5.71, 11.42, 26.73], [1.4, 14.09, 27.98], [5.69, 10.5, 28.9], [1.35, 12.23, 29.5], [2.87, 4.29, 7.22], [4.29, 2.69, 8.18], [2.87, 0.96, 8.86], [4.3, 3.56, 10.25], [2.87, 0.0, 11.04], [4.3, 1.67, 11.86], [2.86, 4.31, 13.18], [4.3, 2.62, 13.99], [2.86, 0.94, 14.81], [4.3, 3.56, 16.15], [2.86, 0.0, 16.97], [4.3, 1.69, 17.79], [2.86, 4.31, 19.13], [4.3, 2.62, 19.95], [2.86, 0.94, 20.76], [4.3, 3.56, 22.1], [2.86, 0.0, 22.92], [4.3, 1.69, 23.74], [2.85, 4.27, 25.04], [4.29, 2.6, 25.9], [2.85, 0.92, 26.69], [4.31, 3.63, 27.92], [2.85, 15.71, 28.78], [4.19, 1.45, 30.08], [2.87, 9.53, 7.22], [4.29, 7.93, 8.18], [2.87, 6.2, 8.86], [4.3, 8.8, 10.25], [2.87, 5.25, 11.04], [4.3, 6.91, 11.86], [2.86, 9.55, 13.18], [4.3, 7.86, 13.99], [2.86, 6.18, 14.81], [4.3, 8.8, 16.15], [2.86, 5.24, 16.97], [4.3, 6.93, 17.79], [2.86, 9.55, 19.13], [4.3, 7.86, 19.95], [2.86, 6.18, 20.76], [4.3, 8.8, 22.1], [2.86, 5.24, 22.92], [4.3, 6.93, 23.74], [2.87, 9.56, 25.08], [4.29, 7.88, 25.87], [2.87, 6.17, 26.61], [4.3, 8.88, 28.02], [2.9, 5.24, 28.66], [4.35, 6.89, 29.43], [2.87, 14.77, 7.22], [4.29, 13.17, 8.18], [2.87, 11.44, 8.86], [4.3, 14.04, 10.25], [2.87, 10.49, 11.04], [4.3, 12.15, 11.86], [2.86, 14.79, 13.18], [4.3, 13.1, 13.99], [2.86, 11.42, 14.81], [4.3, 14.04, 16.15], [2.86, 10.48, 16.97], [4.3, 12.17, 17.79], [2.86, 14.79, 19.13], [4.3, 13.1, 19.95], [2.86, 11.42, 20.76], [4.3, 14.04, 22.1], [2.86, 10.48, 22.92], [4.3, 12.17, 23.74], [2.85, 14.77, 25.05], [4.29, 13.11, 25.89], [2.87, 11.43, 26.74], [4.27, 14.2, 27.91], [2.91, 10.56, 28.91], [4.36, 10.35, 30.87], [4.36, 13.65, 50.38], [1.38, 15.21, 49.8], [0.29, 13.94, 50.26], [3.02, 14.49, 49.96], [0.97, 1.0, 50.15], [4.47, 4.15, 49.94], [1.67, 3.55, 49.58], [0.38, 4.55, 49.34], [3.2, 3.67, 48.84], [3.15, 14.45, 48.13], [1.4, 1.94, 48.86], [3.11, 2.09, 48.18], [1.61, 15.15, 47.99], [0.26, 4.98, 47.68], [3.21, 4.95, 47.67], [4.55, 15.31, 47.69], [0.16, 2.18, 47.56], [4.37, 1.3, 47.27], [0.28, 14.48, 47.16], [0.29, 3.64, 46.61], [3.19, 4.63, 46.0], [4.6, 3.72, 45.61], [1.73, 3.74, 45.63], [4.09, 1.05, 45.53], [0.21, 14.56, 45.44], [3.08, 14.02, 45.14], [4.38, 15.18, 44.89], [4.38, 2.42, 44.5], [1.52, 14.21, 44.34], [1.52, 3.38, 43.95], [0.22, 2.23, 43.7], [3.07, 2.76, 43.4], [1.22, 4.98, 43.32], [4.6, 15.56, 43.2], [1.72, 15.5, 43.19], [0.32, 0.73, 42.8], [3.18, 15.45, 42.22], [3.18, 2.7, 41.66], [1.54, 13.07, 41.63], [3.09, 13.89, 41.41], [1.73, 3.54, 41.12], [0.32, 1.06, 41.1], [3.19, 1.06, 41.11], [4.6, 3.54, 41.09], [0.22, 13.89, 40.8], [4.4, 13.07, 40.58], [0.32, 2.7, 40.54], [0.32, 15.45, 39.99], [3.19, 0.73, 39.41], [4.59, 15.51, 39.02], [1.73, 15.56, 39.0], [4.09, 12.84, 38.89], [0.21, 2.76, 38.81], [3.08, 2.23, 38.5], [4.38, 3.38, 38.25], [4.38, 14.21, 37.87], [1.52, 2.42, 37.7], [1.52, 15.18, 37.32], [0.22, 14.02, 37.07], [3.1, 14.58, 36.73], [1.24, 1.06, 36.63], [4.6, 3.74, 36.57], [1.73, 3.71, 36.58], [0.32, 4.65, 36.19], [3.17, 3.66, 35.59], [3.17, 14.49, 35.0], [1.53, 1.3, 34.9], [3.05, 2.19, 34.59], [1.7, 15.31, 34.47], [0.3, 12.8, 34.51], [3.18, 12.82, 34.52], [4.49, 15.18, 34.1], [0.3, 2.15, 33.97], [4.34, 1.97, 33.36], [0.33, 14.42, 33.94], [0.36, 3.78, 33.3], [3.22, 4.66, 32.89], [4.5, 3.59, 32.62], [1.63, 4.28, 32.24], [4.07, 0.95, 31.96], [0.18, 14.38, 32.18], [3.06, 13.9, 31.91], [4.28, 15.04, 32.31], [1.42, 13.42, 31.48], [4.36, 5.79, 50.38], [1.38, 7.35, 49.8], [0.29, 6.08, 50.26], [3.02, 6.63, 49.96], [0.97, 8.86, 50.15], [4.47, 12.02, 49.94], [1.67, 11.41, 49.58], [0.38, 12.41, 49.34], [3.2, 11.53, 48.84], [3.15, 6.59, 48.13], [1.4, 9.8, 48.86], [3.11, 9.95, 48.18], [1.61, 7.29, 47.99], [0.26, 12.84, 47.68], [3.21, 12.82, 47.67], [4.55, 7.45, 47.69], [0.16, 10.04, 47.56], [4.37, 9.16, 47.27], [0.28, 6.61, 47.16], [0.29, 11.5, 46.61], [3.19, 12.49, 46.0], [4.6, 11.58, 45.61], [1.73, 11.61, 45.63], [4.09, 8.91, 45.53], [0.21, 6.69, 45.44], [3.08, 6.16, 45.14], [4.38, 7.32, 44.89], [4.38, 10.28, 44.5], [1.52, 6.35, 44.34], [1.52, 11.25, 43.95], [0.22, 10.09, 43.7], [3.07, 10.62, 43.4], [1.22, 12.84, 43.32], [4.6, 7.7, 43.2], [1.72, 7.64, 43.19], [0.32, 8.59, 42.8], [3.18, 7.59, 42.22], [3.18, 10.57, 41.66], [1.54, 5.21, 41.63], [3.09, 6.03, 41.41], [1.73, 11.4, 41.12], [0.32, 8.92, 41.1], [3.19, 8.92, 41.11], [4.6, 11.4, 41.09], [0.22, 6.03, 40.8], [4.4, 5.21, 40.58], [0.32, 10.57, 40.54], [0.32, 7.59, 39.99], [3.19, 8.59, 39.41], [4.59, 7.64, 39.02], [1.73, 7.7, 39.0], [4.09, 4.98, 38.89], [0.21, 10.63, 38.81], [3.08, 10.09, 38.5], [4.38, 11.25, 38.25], [4.38, 6.35, 37.87], [1.52, 10.28, 37.7], [1.52, 7.32, 37.32], [0.22, 6.16, 37.07], [3.07, 6.72, 36.79], [1.21, 8.92, 36.68], [4.6, 11.61, 36.58], [1.73, 11.58, 36.58], [0.32, 12.5, 36.19], [3.18, 11.51, 35.6], [3.17, 6.68, 35.06], [1.54, 9.16, 35.0], [3.07, 9.99, 34.72], [1.72, 7.49, 34.53], [0.31, 5.03, 34.54], [3.17, 5.03, 34.57], [4.56, 7.56, 34.49], [0.24, 9.95, 34.13], [4.4, 9.19, 33.87], [0.27, 6.68, 34.07], [0.31, 11.49, 33.34], [3.19, 12.41, 32.85], [4.56, 11.51, 32.4], [1.64, 11.89, 32.36], [4.14, 8.92, 32.14], [0.17, 6.67, 32.34], [3.15, 6.2, 32.13], [4.41, 7.28, 31.71], [1.52, 5.92, 31.6]], "relaxed_positions_A": [[0.0, 4.29, 7.22], [1.43, 2.69, 8.18], [0.0, 0.96, 8.86], [1.43, 3.56, 10.25], [0.0, 0.0, 11.04], [1.43, 1.67, 11.86], [0.0, 4.31, 13.18], [1.43, 2.62, 13.99], [0.0, 0.94, 14.81], [1.43, 3.56, 16.15], [0.0, 0.0, 16.97], [1.43, 1.69, 17.79], [0.0, 4.31, 19.13], [1.43, 2.62, 19.95], [0.0, 0.94, 20.76], [1.43, 3.56, 22.1], [0.0, 0.0, 22.92], [1.43, 1.69, 23.74], [0.01, 4.26, 25.06], [1.43, 2.6, 25.9], [5.73, 0.91, 26.73], [1.45, 3.46, 28.08], [5.69, 0.0, 28.81], [1.4, 1.57, 29.84], [0.0, 9.53, 7.22], [1.43, 7.93, 8.18], [0.0, 6.2, 8.86], [1.43, 8.8, 10.25], [0.0, 5.25, 11.04], [1.43, 6.91, 11.86], [0.0, 9.55, 13.18], [1.43, 7.86, 13.99], [0.0, 6.18, 14.81], [1.43, 8.8, 16.15], [0.0, 5.24, 16.97], [1.43, 6.93, 17.79], [0.0, 9.55, 19.13], [1.43, 7.86, 19.95], [0.0, 6.18, 20.76], [1.43, 8.8, 22.1], [0.0, 5.24, 22.92], [1.43, 6.93, 23.74], [5.73, 9.57, 25.09], [1.44, 7.88, 25.93], [0.01, 6.17, 26.63], [1.45, 9.01, 28.12], [0.03, 5.23, 28.68], [1.47, 6.81, 29.52], [0.0, 14.77, 7.22], [1.43, 13.17, 8.18], [0.0, 11.44, 8.86], [1.43, 14.04, 10.25], [0.0, 10.49, 11.04], [1.43, 12.15, 11.86], [0.0, 14.79, 13.18], [1.43, 13.1, 13.99], [0.0, 11.42, 14.81], [1.43, 14.04, 16.15], [0.0, 10.48, 16.97], [1.43, 12.17, 17.79], [0.0, 14.79, 19.13], [1.43, 13.1, 19.95], [0.0, 11.42, 20.76], [1.43, 14.04, 22.1], [0.0, 10.48, 22.92], [1.43, 12.17, 23.74], [-0.01, 14.77, 25.07], [1.42, 13.11, 25.86], [5.72, 11.43, 26.74], [1.4, 14.1, 27.94], [5.7, 10.52, 28.89], [1.35, 12.27, 29.48], [2.87, 4.29, 7.22], [4.29, 2.69, 8.18], [2.87, 0.96, 8.86], [4.3, 3.56, 10.25], [2.87, 0.0, 11.04], [4.3, 1.67, 11.86], [2.86, 4.31, 13.18], [4.3, 2.62, 13.99], [2.86, 0.94, 14.81], [4.3, 3.56, 16.15], [2.86, 0.0, 16.97], [4.3, 1.69, 17.79], [2.86, 4.31, 19.13], [4.3, 2.62, 19.95], [2.86, 0.94, 20.76], [4.3, 3.56, 22.1], [2.86, 0.0, 22.92], [4.3, 1.69, 23.74], [2.86, 4.26, 25.06], [4.3, 2.58, 25.94], [2.85, 0.91, 26.72], [4.32, 3.59, 28.03], [2.85, 15.71, 28.79], [4.22, 1.43, 30.03], [2.87, 9.53, 7.22], [4.29, 7.93, 8.18], [2.87, 6.2, 8.86], [4.3, 8.8, 10.25], [2.87, 5.25, 11.04], [4.3, 6.91, 11.86], [2.86, 9.55, 13.18], [4.3, 7.86, 13.99], [2.86, 6.18, 14.81], [4.3, 8.8, 16.15], [2.86, 5.24, 16.97], [4.3, 6.93, 17.79], [2.86, 9.55, 19.13], [4.3, 7.86, 19.95], [2.86, 6.18, 20.76], [4.3, 8.8, 22.1], [2.86, 5.24, 22.92], [4.3, 6.93, 23.74], [2.87, 9.57, 25.09], [4.3, 7.87, 25.89], [2.87, 6.18, 26.63], [4.3, 8.9, 28.05], [2.9, 5.23, 28.68], [4.36, 6.9, 29.44], [2.87, 14.77, 7.22], [4.29, 13.17, 8.18], [2.87, 11.44, 8.86], [4.3, 14.04, 10.25], [2.87, 10.49, 11.04], [4.3, 12.15, 11.86], [2.86, 14.79, 13.18], [4.3, 13.1, 13.99], [2.86, 11.42, 14.81], [4.3, 14.04, 16.15], [2.86, 10.48, 16.97], [4.3, 12.17, 17.79], [2.86, 14.79, 19.13], [4.3, 13.1, 19.95], [2.86, 11.42, 20.76], [4.3, 14.04, 22.1], [2.86, 10.48, 22.92], [4.3, 12.17, 23.74], [2.87, 14.77, 25.07], [4.29, 13.1, 25.92], [2.86, 11.44, 26.77], [4.27, 14.08, 28.07], [2.88, 10.56, 28.91], [4.38, 10.34, 30.87], [4.37, 13.64, 50.41], [1.38, 15.2, 49.83], [0.29, 13.93, 50.29], [3.03, 14.49, 49.99], [0.98, 0.99, 50.18], [4.48, 4.15, 49.97], [1.67, 3.54, 49.61], [0.38, 4.54, 49.37], [3.2, 3.66, 48.87], [3.15, 14.45, 48.16], [1.4, 1.93, 48.89], [3.12, 2.08, 48.21], [1.62, 15.15, 48.02], [0.27, 4.97, 47.71], [3.21, 4.95, 47.7], [4.56, 15.31, 47.71], [0.16, 2.18, 47.59], [4.38, 1.29, 47.3], [0.28, 14.47, 47.19], [0.3, 3.64, 46.64], [3.19, 4.62, 46.03], [4.6, 3.71, 45.63], [1.73, 3.74, 45.66], [4.09, 1.04, 45.56], [0.21, 14.55, 45.47], [3.09, 14.01, 45.17], [4.39, 15.17, 44.92], [4.39, 2.41, 44.53], [1.52, 14.2, 44.37], [1.52, 3.38, 43.98], [0.22, 2.22, 43.73], [3.08, 2.76, 43.43], [1.22, 4.97, 43.34], [4.6, 15.56, 43.23], [1.73, 15.5, 43.22], [0.33, 0.73, 42.83], [3.18, 15.44, 42.24], [3.18, 2.7, 41.69], [1.54, 13.06, 41.66], [3.09, 13.88, 41.44], [1.74, 3.53, 41.15], [0.33, 1.06, 41.13], [3.19, 1.05, 41.13], [4.6, 3.53, 41.12], [0.23, 13.88, 40.83], [4.4, 13.06, 40.61], [0.32, 2.7, 40.57], [0.32, 15.44, 40.02], [3.19, 0.73, 39.44], [4.59, 15.5, 39.05], [1.74, 15.56, 39.03], [4.09, 12.83, 38.92], [0.21, 2.76, 38.84], [3.09, 2.22, 38.53], [4.39, 3.38, 38.28], [4.39, 14.2, 37.9], [1.52, 2.41, 37.73], [1.52, 15.17, 37.35], [0.22, 14.02, 37.09], [3.1, 14.58, 36.76], [1.26, 1.05, 36.65], [4.6, 3.73, 36.6], [1.74, 3.7, 36.6], [0.32, 4.64, 36.22], [3.18, 3.65, 35.61], [3.17, 14.49, 35.01], [1.53, 1.29, 34.92], [3.05, 2.18, 34.6], [1.7, 15.31, 34.49], [0.3, 12.81, 34.53], [3.19, 12.82, 34.54], [4.49, 15.19, 34.11], [0.3, 2.14, 34.0], [4.35, 1.95, 33.37], [0.33, 14.43, 33.95], [0.36, 3.77, 33.33], [3.22, 4.64, 32.91], [4.51, 3.57, 32.64], [1.63, 4.26, 32.27], [4.1, 0.96, 31.93], [0.19, 14.37, 32.2], [3.06, 13.91, 31.94], [4.29, 15.03, 32.31], [1.43, 13.42, 31.49], [4.37, 5.78, 50.41], [1.38, 7.34, 49.83], [0.29, 6.07, 50.29], [3.03, 6.62, 49.99], [0.98, 8.85, 50.18], [4.48, 12.01, 49.97], [1.67, 11.41, 49.61], [0.38, 12.4, 49.37], [3.2, 11.53, 48.87], [3.15, 6.58, 48.16], [1.4, 9.79, 48.89], [3.12, 9.94, 48.21], [1.62, 7.28, 48.02], [0.27, 12.83, 47.71], [3.21, 12.81, 47.7], [4.56, 7.44, 47.71], [0.16, 10.04, 47.59], [4.38, 9.15, 47.3], [0.28, 6.61, 47.19], [0.3, 11.5, 46.64], [3.19, 12.49, 46.03], [4.6, 11.57, 45.63], [1.73, 11.6, 45.66], [4.09, 8.9, 45.56], [0.21, 6.69, 45.47], [3.09, 6.15, 45.17], [4.39, 7.31, 44.92], [4.39, 10.27, 44.53], [1.52, 6.34, 44.37], [1.52, 11.24, 43.98], [0.22, 10.08, 43.73], [3.08, 10.62, 43.43], [1.22, 12.83, 43.34], [4.6, 7.7, 43.23], [1.73, 7.64, 43.22], [0.33, 8.59, 42.83], [3.18, 7.58, 42.24], [3.18, 10.56, 41.69], [1.54, 5.2, 41.66], [3.09, 6.02, 41.44], [1.74, 11.4, 41.15], [0.33, 8.92, 41.13], [3.19, 8.92, 41.13], [4.6, 11.39, 41.12], [0.23, 6.02, 40.83], [4.4, 5.2, 40.61], [0.32, 10.56, 40.57], [0.32, 7.58, 40.02], [3.19, 8.59, 39.44], [4.59, 7.64, 39.05], [1.74, 7.7, 39.03], [4.09, 4.97, 38.92], [0.21, 10.62, 38.84], [3.09, 10.08, 38.53], [4.39, 11.24, 38.28], [4.39, 6.34, 37.9], [1.52, 10.27, 37.73], [1.52, 7.31, 37.35], [0.22, 6.15, 37.09], [3.08, 6.7, 36.82], [1.23, 8.91, 36.71], [4.6, 11.6, 36.61], [1.73, 11.57, 36.6], [0.32, 12.5, 36.21], [3.18, 11.5, 35.62], [3.16, 6.67, 35.09], [1.54, 9.15, 35.02], [3.07, 9.98, 34.74], [1.71, 7.48, 34.56], [0.31, 5.01, 34.56], [3.18, 5.02, 34.59], [4.55, 7.55, 34.51], [0.24, 9.95, 34.15], [4.4, 9.19, 33.89], [0.27, 6.66, 34.09], [0.31, 11.5, 33.36], [3.2, 12.41, 32.86], [4.57, 11.5, 32.42], [1.64, 11.89, 32.38], [4.14, 8.9, 32.17], [0.17, 6.64, 32.36], [3.16, 6.18, 32.14], [4.41, 7.27, 31.74], [1.53, 5.9, 31.63]], "largest_force_eV_per_A": 0.028}, "notes_on_the_results": {"known_limit": "An outer plane is only partly filled on Si₃N₄(10-10) (which keeps Si of a plane of Si₂). Such a face's bare levels may be far from a real surface's, and so may the line-up where the crystals hardly bond. The comparison with measurements didn't count these among its partly filled polar planes.", "warnings": ["Alone, the slab of Si₃N₄ has states deep in its gap, as a face that isn't fully reconstructed does. Its bare levels, the dipole and the work may therefore be far from a real surface's.", "The joined cell has next to no gap in r²SCAN, so the offsets depend on how the states there are filled.", "The joined cell has rearranged, moving an atom of As in FeAs₂ by 2.2 Å, and another search could end elsewhere."]}, "run_times": ["structure search with the learned potential PET-MAD and D3 (312 atoms): 830 s on 16 vCPUs (Intel Xeon).", "r²SCAN+rVV10 potentials and edges of a bulk crystal in our DFT code, 2 runs (6 to 28 atoms): 8 to 11 s each on 16 vCPUs (AMD EPYC).", "HSE06 band edges of a bulk crystal in our DFT code, 2 runs (6 to 28 atoms): 8 to 12 s each on 16 vCPUs (AMD EPYC).", "r²SCAN+rVV10 relaxation of a slab in our DFT code, 5 runs (144 to 312 atoms): 196 to 3,148 s each on 16 vCPUs (AMD EPYC, Intel Xeon).", "r²SCAN+rVV10 single point of a slab in our DFT code, 5 runs (144 to 312 atoms): 63 to 551 s each on 16 vCPUs (AMD EPYC, Intel Xeon)."]}